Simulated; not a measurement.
{"title": "B dissolved in W, between its sites and at its vacancies", "series": ["B in elemental metals, at vacancies", "B in elemental metals, between the sites", "Light impurities in W, at vacancies", "Light impurities in W, between the sites"], "method": "Plane-wave PAW DFT in VASP 6.6.1, in a neutral periodic cell of the ideal crystal, of fixed size, with no spin–orbit coupling. The supercells have no spin, though PBEsol tested the guest's main structures for a moment. The learned potentials PET-OMat-S 1.0 and PET-MAD-S 1.6 proposed structures and shaped the optimiser's steps, and give none of the values. r²SCAN relaxed them with quicker settings: a coarse 2×2×2 k-mesh, a smearing of 0.2 eV, a cutoff of 400 eV, and softer PAW datasets, some with fewer semicore shells. Those also gave the guest's force constants, by central differences with the host held still. Its final energies are single points at 500 eV, with the recommended or harder datasets, on a 5×5×5 mesh in the coarse mesh's density (Harris's energy), extrapolated from a smearing of 0.1 eV to none. For those each structure was given any symmetry that it had within 0.1 Å, and stretched to those datasets' lattice, which was relaxed at 800 eV. r²SCAN+rVV10, PBEsol and RPBE gave single points at those structures on the coarse mesh, stretched to each one's own lattice (for r²SCAN+rVV10 only to first order, by the pressure), and take r²SCAN's correction for the mesh and its force constants. Each relaxed its own gases and elements.", "search": "Each potential relaxed the guest from starts all over the crystal and within 2.8 Å of each vacancy, and shook the lowest forms. r²SCAN screened the unlike low ones by single points, and relaxed the likeliest. A lower form can be missed, and the guest meets no other defect or guest. Twenty random cases were searched again, harder and from another seed but with the same potentials. They gave no lower interstitial, and one trap that was 0.04 eV lower. ", "definitions": "A solution energy is that of putting one guest atom in the crystal, in the lowest form found, and is positive where that costs energy. It's static unless it has the zero-point energies, of the guest and the gas alone. At a vacancy the guest may take the empty site or lie beside it, and the removed atom joins the host. A binding energy is that gained when an interstitial guest meets a vacancy that is already there. A solubility is the guests per host atom in equilibrium with 1 bar of each named gas, for an ideal gas and guests that don't meet. Above about −2 it only says how far the guest's activity must fall for the solution to be dilute, and any compound that the guest forms with the host would cap it. Values at a temperature count the guest's own harmonic vibrations and its equivalent places, but not the host's vibrations, expansion, melting or changes of phase, which can be worth a decade or two. A relaxation volume is the defect's swelling of the crystal at a fixed shape: the rise in the cell's pressure times its volume, over the bulk modulus for an even scaling of the perfect crystal. A free crystal's can differ much where the crystal is anisotropic or its atoms shift under pressure, and a small one even in sign. The strain energy is roughly what the even swelling would release, and hasn't been taken off.", "known_errors": "The main method was set against measurements of B, C, N or O in metals, few of which are the metals of chips: 4 heats of solution were off by 35% on average (0.32 eV, at worst 0.76, and 1 too high), and their changes between hosts by 29%, with the right sign in 3 of the 3 large ones; 3 heats of solution under −2 eV were off by 3% on average (0.18 eV, at worst 0.25, and 2 too high), and their changes between hosts by 15%, with the right sign in 2 of the 2 large ones; 3 solubilities were off by 1.6 decades on average (at worst 1.6, and 1 too high). That missed our marks for the heats of solution. Any other quantity here is unchecked. In tests, a still finer mesh moved solution and binding energies by up to 0.07 eV (6%) in eight cases, harder datasets at 600 eV by up to 0.04 eV (1%) in six, and a self-consistent density moved five solution energies by up to 0.03 eV (1%). Seventeen metals' vacancies were within 3% of a second program's. The fine mesh's own correction can be 0.6 eV (20 to 60%), so the other methods, which borrow it, aren't wholly independent. The cell's size wasn't tested. Relaxation volumes come from the coarse mesh, and were up to 12% off for five interstitials, and probably about 20% for copper's vacancy, though one doubtful test gave 50%.", "host": {"name": "W", "structure": "body-centred cubic", "space_group": "Im-3m (229)", "r²SCAN lattice constants, Å": [3.173, 3.173, 3.173], "r²SCAN bulk modulus, under a uniform stretch with no relaxation, GPa": 321, "supercell": "108 sites, about 13 Å or more from their images"}, "forms": {"as an interstitial": {"solution energy, eV": {"from α-rhombohedral B": {"static": {"r²SCAN": 2.23, "r²SCAN+rVV10": 2.28, "PBEsol": 2.18, "RPBE": 2.03}}, "from B₂H₆, leaving H₂": {"static": {"r²SCAN": 2.36, "r²SCAN+rVV10": 2.32, "PBEsol": 2.24, "RPBE": 2.17}, "with zero-point energies": {"r²SCAN": 2.06, "r²SCAN+rVV10": 2.02, "PBEsol": 1.95, "RPBE": 1.88}}}, "agreement": "r²SCAN, r²SCAN+rVV10, PBEsol and RPBE put the static solution energy from α-rhombohedral B from 2.03 to 2.28 eV, a spread of 11% of r²SCAN's value.", "log₁₀ of the solubility in this form": {"under B₂H₆ and H₂": {"100 °C": {"r²SCAN": -24.0, "r²SCAN+rVV10": -23.5, "PBEsol": -22.5, "RPBE": -21.7}, "400 °C": {"r²SCAN": -10.9, "r²SCAN+rVV10": -10.6, "PBEsol": -10.1, "RPBE": -9.6}, "800 °C": {"r²SCAN": -4.7, "r²SCAN+rVV10": -4.5, "PBEsol": -4.2, "RPBE": -3.9}}}, "r²SCAN's lowest form": {"form": "The guest lies 1.59 Å from the nearest site, which is one of W.", "guest's nearest atoms' distances, Å": {"W": [1.97, 1.97, 2.21, 2.21, 2.21, 2.21]}, "guest's Bader charge, e": -1.19, "guest's Bader volume, Å³": 8.4, "quanta of the guest's vibrations, meV": [77, 77, 129], "relaxation volume, Å³": 9.5, "strain energy of the fixed cell, eV": 0.05, "atoms around the guest (x y z from it, Å)": "W 0.00 0.00 -1.97; W 0.00 0.00 1.97; W 1.56 -1.56 0.00; W -1.56 1.56 0.00; W -1.56 -1.56 0.00; W 1.56 1.56 0.00; W 3.17 0.00 1.61; W 0.00 3.17 1.61"}}, "at a vacancy": {"lone vacancy's formation energy, eV": {"r²SCAN": 3.56, "r²SCAN+rVV10": 3.71, "PBEsol": 3.41, "RPBE": 3.23}, "solution energy, with the making of the vacancy, eV": {"from α-rhombohedral B": {"static": {"r²SCAN": 2.9, "r²SCAN+rVV10": 2.95, "PBEsol": 2.67, "RPBE": 2.65}}, "from B₂H₆, leaving H₂": {"static": {"r²SCAN": 3.03, "r²SCAN+rVV10": 2.98, "PBEsol": 2.73, "RPBE": 2.79}, "with zero-point energies": {"r²SCAN": 2.65, "r²SCAN+rVV10": 2.6, "PBEsol": 2.36, "RPBE": 2.42}}}, "binding energy, eV": {"static": {"r²SCAN": 2.89, "r²SCAN+rVV10": 3.05, "PBEsol": 2.92, "RPBE": 2.61}, "with zero-point energies": {"r²SCAN": 2.97, "r²SCAN+rVV10": 3.12, "PBEsol": 3.0, "RPBE": 2.69}}, "agreement": "r²SCAN, r²SCAN+rVV10, PBEsol and RPBE put the static binding energy from 2.61 to 3.05 eV, a spread of 15% of r²SCAN's value.", "log₁₀ of the vacancies per host atom that would trap half of the guests": {"100 °C": {"r²SCAN": -40.8, "r²SCAN+rVV10": -42.8, "PBEsol": -41.1, "RPBE": -36.9}, "400 °C": {"r²SCAN": -23.1, "r²SCAN+rVV10": -24.2, "PBEsol": -23.3, "RPBE": -20.9}, "800 °C": {"r²SCAN": -14.9, "r²SCAN+rVV10": -15.7, "PBEsol": -15.1, "RPBE": -13.6}}, "log₁₀ of the solubility in this form, with vacancies in equilibrium": {"under B₂H₆ and H₂": {"100 °C": {"r²SCAN": -31.4, "r²SCAN+rVV10": -30.8, "PBEsol": -27.5, "RPBE": -28.4}, "400 °C": {"r²SCAN": -14.5, "r²SCAN+rVV10": -14.2, "PBEsol": -12.3, "RPBE": -12.8}, "800 °C": {"r²SCAN": -6.5, "r²SCAN+rVV10": -6.3, "PBEsol": -5.2, "RPBE": -5.5}}}, "in r²SCAN": {"form": "The guest lies 0.77 Å from the nearest site, which is one of W. Site with no atom of its own within 0.7 Å: W (0.8 Å from the guest).", "guest's nearest atoms' distances, Å": {"W": [2.36, 2.36, 2.36, 2.36, 2.44]}, "guest's Bader charge, e": -0.74, "guest's Bader volume, Å³": 11.4, "quanta of the guest's vibrations, meV": [40, 44, 44], "relaxation volume, Å³": -4.6, "strain energy of the fixed cell, eV": 0.01, "atoms around the guest (x y z from it, Å)": "W -0.81 -1.56 -1.56; W -0.81 1.56 1.56; W -0.81 -1.56 1.56; W -0.81 1.56 -1.56; W -2.44 0.00 0.00; W 0.78 -3.14 0.00; W 0.78 0.00 3.14; W 0.78 0.00 -3.14; W 0.78 3.14 0.00; W 2.35 -1.58 1.58; W 2.35 1.58 -1.58; W 2.35 -1.58 -1.58; W 2.35 1.58 1.58"}}}, "run_times": ["a perfect crystal, relaxed in r²SCAN in VASP, 4 runs (1 to 12 atoms): 56 to 417 s each on 32 vCPUs (AMD EPYC, Intel Xeon).", "a perfect crystal, relaxed in PBEsol in VASP, 3 runs (1 to 12 atoms): 42 to 209 s each on 32 vCPUs (AMD EPYC, Intel Xeon).", "a perfect crystal, relaxed in RPBE in VASP, 3 runs (1 to 12 atoms): 82 to 324 s each on 32 vCPUs (AMD EPYC, Intel Xeon).", "a perfect crystal, relaxed in r²SCAN+rVV10 in VASP, 3 runs (1 to 12 atoms): 68 to 400 s each on 32 vCPUs (AMD EPYC, Intel Xeon).", "a reference gas, relaxed in r²SCAN in VASP, with its vibrations, 2 runs (2 to 8 atoms): 197 to 926 s each on 16 vCPUs (AMD EPYC).", "a reference gas, relaxed in PBEsol in VASP, with its vibrations, 2 runs (2 to 8 atoms): 195 to 347 s each on 16 vCPUs (AMD EPYC).", "a reference gas, relaxed in RPBE in VASP, with its vibrations, 2 runs (2 to 8 atoms): 90 to 338 s each on 16 vCPUs (AMD EPYC).", "a reference gas, relaxed in r²SCAN+rVV10 in VASP, with its vibrations, 2 runs (2 to 8 atoms): 550 to 2,376 s each on 16 vCPUs (AMD EPYC).", "single points in r²SCAN and r²SCAN+rVV10 in VASP, with Bader charges by critic2, and r²SCAN's levels on the fine mesh, 5 runs (107 to 109 atoms): 2,873 to 5,990 s each on 32 vCPUs (AMD EPYC, Intel Xeon).", "a PBEsol single point in VASP, on the coarse mesh, 5 runs (107 to 109 atoms): 862 to 1,577 s each on 16 vCPUs (AMD EPYC, Intel Xeon).", "a RPBE single point in VASP, on the coarse mesh, 5 runs (107 to 109 atoms): 1,051 to 1,484 s each on 16 vCPUs (AMD EPYC, Intel Xeon).", "a search for forms and paths with the learned potential PET-OMat-S 1.0, which only proposes structures (109 atoms): 354 s on 8 vCPUs (AMD EPYC).", "a search for forms and paths with the learned potential PET-MAD-S 1.6, which only proposes structures (109 atoms): 442 s on 8 vCPUs (Intel Xeon).", "the choice of the next runs, with any further paths from the learned potential PET-OMat-S 1.0, 3 runs: 2 to 3 s each on 4 vCPUs (AMD EPYC, Intel Xeon).", "a r²SCAN single point in VASP, to screen a proposed structure, 4 runs (107 to 109 atoms): 1,080 to 1,795 s each on 16 vCPUs (AMD EPYC, Intel Xeon).", "a r²SCAN relaxation in VASP, with the guest's force constants, 2 runs (108 to 109 atoms): 2,562 to 4,746 s each on 32 vCPUs (AMD EPYC).", "a r²SCAN search for a saddle in VASP, with the guest's force constants and a descent to its ends (109 atoms): 5,726 s on 32 vCPUs (AMD EPYC).", "PBEsol single points in VASP, with and without spin, 3 runs (108 to 109 atoms): 2,122 to 4,070 s each on 16 vCPUs (AMD EPYC, Intel Xeon).", "a search for single sites' forms with the learned potential PET-MAD-S 1.6, which only proposes structures (107 atoms): 116 s on 4 vCPUs (AMD EPYC).", "a search for single sites' forms with the learned potential PET-OMat-S 1.0, which only proposes structures (107 atoms): 89 s on 4 vCPUs (AMD EPYC).", "a r²SCAN relaxation in VASP (107 atoms): 1,714 s on 32 vCPUs (AMD EPYC).", "a search for the guest's forms at a vacancy with the learned potential PET-OMat-S 1.0, which only proposes structures (108 atoms): 145 s on 8 vCPUs (AMD EPYC).", "a search for the guest's forms at a vacancy with the learned potential PET-MAD-S 1.6, which only proposes structures (108 atoms): 244 s on 8 vCPUs (AMD EPYC)."]}